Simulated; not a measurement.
{"property": "nucleation of a metal on a surface: a small cluster, flat against heaped", "metal": "Pd", "atoms": 4, "substrate": "Ru(0001), with a quarter layer of O in hcp hollows (2×2)", "series": ["Pd clusters on Ru(0001), with a quarter layer of O in hcp hollows (2×2), by the number of atoms", "Clusters of 4 atoms on Ru(0001), with a quarter layer of O in hcp hollows (2×2), by the metal", "Clusters of 4 Pd atoms, by the substrate"], "slab": "The slab was cut from the bulk crystal, with 4 atomic layers. The lowest 2 are held at the bulk's places. Its cell has 68 atoms.", "method": "Plane-wave PAW DFT, with a dipole correction, a 3×3 k-mesh and 0.15 eV of Gaussian smearing, from which the energies are extrapolated to none. r²SCAN+rVV10 (cutoff 570 eV) chose the structures. RPBE (510 eV) and PBEsol (510 eV) relaxed those again wherever they give a value, with no wider search. All are on r²SCAN+rVV10's lattice. In the DFT code each final energy had a search for lower electronic states with collinear spins, which doesn't try every magnetic order. There is no spin–orbit, zero-point or thermal term, and no vibrations were calculated. The free atom is in each method's lowest state, which needn't be the real atom's.", "search": "The learned potentials PET-MAD-S v1.6.0 and PET-OMat-S v1.0.0 (with D3) and a third one relaxed 450 random, grown and altered starts, and any that split or came within 4.3 Å of its periodic image was dropped. r²SCAN+rVV10 at 450 eV on a 2×2 k-mesh shifted off Γ began to relax 22 of their low structures, and went on with 7, of which 4 had the full settings. A potential also chose some of the relaxations' steps, but every structure here ends on DFT's own forces (at most 0.06 eV/Å, or 0.08 in the other relaxed methods).", "definitions": "A cluster is heaped if an atom sits on top of others, or stands over 1.2 Å above one and clearly further from the slab, so an upright one counts. Any other is called flat, and can be tilted, puckered or even three-dimensional. Either may be a saddle. One under which a bond of the slab has parted counts apart, as reacted. Reactions, alloying and defects weren't searched for. But for their difference, the energies are of the lower of flat and heaped, and a positive binding is a gain.", "known_errors": "This method missed our own marks against measurements. In r²SCAN+rVV10, dimers' binding on metals had a median error of 47% (0.09 eV; always guessing the measured median gives 34%), too strong in 6 of 14, with the right sign in 10 of 11 changes over 0.1 eV. Lone atoms' binding, nearly all on metals, had a median error of 26% (0.53 eV; always guessing the measured median gives 15%), too strong in 21 of 26, with the right sign in 48 of 62 changes over 0.1 eV. Whether the flat cluster of six is the lower gave the observed wetting in 50 of 59 pairs, and wrongly said 'wets' in 9 and 'does not wet' in 0, while guessing that metals alone are wetted gets 50. No nitride, silica or passivated face was among these. A search of twice the effort from another seed, on 25 random pairs of this sort, ended over 0.1 eV lower for 8 of 129 structures and as much higher for 1 (by at most 1.2 eV, or 11% of that one's binding against free atoms). It found 6 forms that the first hadn't, and missed 3. With a denser mesh (and a metal one layer thicker) or a wider sheet, the binding per atom of 12 clusters of four against free atoms moved by at most 0.09 eV (2%). Heaped less flat moved by at most 0.11 eV (10% of its mean size), but for one case whose new search missed the lowest heap, by 2.0 eV.", "doubts": ["Bulk Pd is magnetic in r²SCAN+rVV10 and RPBE, which the real metal isn't.", "Some of these results are doubtful; see the notes after them."], "energies_eV": {"heaped less flat, for the whole cluster (positive if flat is lower)": {"r²SCAN+rVV10": 1.04, "RPBE": 0.66, "PBEsol": 0.9}, "binding per atom, against lone adatoms": {"r²SCAN+rVV10": 0.18, "RPBE": 0.05, "PBEsol": 0.21}, "binding of the last atom, against a lone adatom": {"r²SCAN+rVV10": 0.25, "RPBE": 0.08, "PBEsol": 0.26}, "energy per atom over the bulk metal": {"r²SCAN+rVV10": 0.56, "RPBE": 0.41, "PBEsol": 0.57}, "binding per atom, against free atoms": {"r²SCAN+rVV10": 3.88, "RPBE": 2.68, "PBEsol": 3.88}, "binding against two clusters, of 2 and 2 atoms": {"r²SCAN+rVV10": 0.58, "RPBE": 0.37, "PBEsol": 0.59}}, "agreement_on_the_sign": {"heaped less flat, for the whole cluster (positive if flat is lower)": "all 3 methods agree", "binding per atom, against lone adatoms": "all 3 methods agree"}, "reacted_over_the_lowest_intact_in_r²SCAN+rVV10_eV": -0.35, "structures_in_r²SCAN+rVV10": {"surface_cell_ang": [[10.79, 0.0], [-5.39, 9.34]], "flat": {"shape": "planar", "raised_atoms": 0, "distances_between_neighbours_ang": [2.68, 2.72, 2.75, 2.77], "each_atom's_nearest_in_the_slab_ang": ["Ru 2.61, Ru 2.64, Ru 2.73, O 2.94", "Ru 2.61, Ru 2.61, Ru 2.70, O 2.92, O 2.96", "Ru 2.56, Ru 2.61, Ru 2.71, O 2.87", "Ru 2.61, Ru 2.63, Ru 2.71, O 2.95, O 2.97"], "heights_over_the_clean_slab's_highest_atom_but_H_ang": [1.03, 1.0, 0.99, 1.01], "largest_move_of_a_slab_atom_but_H_ang": 0.13, "bader_charge_e": -0.23, "atoms'_Hirshfeld_moments_muB": [0.0, 0.0, 0.0, 0.0], "moment_of_the_cell_muB": 0.0, "work_function_eV": 4.4, "binding_within_the_cluster_lifted_off_and_frozen_eV": 4.96, "binding_of_that_frozen_cluster_to_the_slab_eV": 10.55, "distance_to_its_periodic_image_ang": 5.4, "atoms_from_its_middle_ang": ["Pd -0.35 -0.60 0.02", "Pd 1.06 1.78 -0.01", "Pd 0.97 -2.94 -0.02", "Pd -1.68 1.76 0.00"], "nearest_slab_atoms_ang": ["Ru -0.33 -3.63 -2.12", "Ru -3.02 1.06 -2.12", "Ru 1.00 -1.38 -2.11", "Ru 2.39 1.08 -2.14", "Ru 1.10 3.30 -2.13", "Ru -1.61 -1.39 -2.12", "Ru -1.74 3.30 -2.13", "Ru -0.31 0.99 -2.20", "Ru 2.38 -3.68 -2.22", "O -0.35 -5.30 -0.99", "O 2.51 -0.55 -1.01", "O -3.10 -0.62 -1.00", "O -0.32 4.21 -1.00"]}, "heaped": {"shape": "three-dimensional", "raised_atoms": 1, "distances_between_neighbours_ang": [2.59, 2.59, 2.59, 2.74, 2.74, 2.75], "each_atom's_nearest_in_the_slab_ang": ["Ru 2.61, Ru 2.61, Ru 2.69, O 2.95, O 2.95", "Ru 2.61, Ru 2.61, Ru 2.69, O 2.95, O 2.95", "Ru 2.61, Ru 2.61, Ru 2.69, O 2.95, O 2.95", "Ru 4.23"], "heights_over_the_clean_slab's_highest_atom_but_H_ang": [1.0, 1.0, 1.0, 3.05], "largest_move_of_a_slab_atom_but_H_ang": 0.09, "bader_charge_e": -0.14, "atoms'_Hirshfeld_moments_muB": [0.0, 0.0, 0.0, 0.0], "moment_of_the_cell_muB": 0.0, "work_function_eV": 4.7, "binding_within_the_cluster_lifted_off_and_frozen_eV": 7.38, "binding_of_that_frozen_cluster_to_the_slab_eV": 7.08, "distance_to_its_periodic_image_ang": 8.0, "atoms_from_its_middle_ang": ["Pd 0.00 -1.59 -0.51", "Pd -1.37 0.79 -0.51", "Pd 1.37 0.80 -0.51", "Pd 0.00 0.00 1.54"], "nearest_slab_atoms_ang": ["Ru 1.29 -2.38 -2.63", "Ru 2.71 0.08 -2.63", "Ru -1.30 -2.38 -2.63", "Ru 1.42 2.32 -2.63", "Ru -2.72 0.08 -2.63", "Ru -1.43 2.32 -2.63", "Ru 0.00 0.00 -2.69", "O 2.77 -1.60 -1.51", "O -2.78 -1.60 -1.51", "O -0.01 3.21 -1.51"]}, "reacted": {"shape": "planar", "distances_between_neighbours_ang": [2.65, 2.74, 2.79, 2.8, 2.81], "each_atom's_nearest_in_the_slab_ang": ["Ru 2.62, Ru 2.63, Ru 2.70", "Ru 2.59, Ru 2.60, Ru 2.72, O 2.94, O 2.96", "Ru 2.62, Ru 2.67, Ru 2.69, O 2.90", "Ru 2.59, Ru 2.65, Ru 2.71, O 2.74"], "heights_over_the_clean_slab's_highest_atom_but_H_ang": [0.98, 0.99, 0.98, 0.94], "slab_bonds_parted": {"O–Ru": 2}, "largest_move_of_a_slab_atom_but_H_ang": 2.63, "bader_charge_e": -0.25, "atoms'_Hirshfeld_moments_muB": [0.0, 0.0, 0.0, 0.0], "moment_of_the_cell_muB": 0.0, "work_function_eV": 4.52, "distance_to_its_periodic_image_ang": 7.0, "atoms_from_its_middle_ang": ["Pd -1.42 -0.06 0.01", "Pd -0.05 2.39 0.02", "Pd 1.37 0.00 0.01", "Pd 0.11 -2.33 -0.03"], "nearest_slab_atoms_ang": ["Ru 1.40 -3.00 -2.17", "Ru -1.37 1.65 -2.09", "Ru 1.28 1.66 -2.10", "Ru 2.62 -0.68 -2.19", "Ru -2.70 -0.68 -2.19", "Ru -0.05 -0.65 -2.15", "Ru -1.43 -2.94 -2.10", "Ru -0.03 4.00 -2.17", "O -1.34 -4.50 -0.89", "O 2.73 2.38 -0.92", "O -2.84 2.50 -0.97"]}}, "lone_adatom": {"binding_against_the_free_atom_eV": {"r²SCAN+rVV10": 3.69, "RPBE": 2.63, "PBEsol": 3.67}, "in_r²SCAN+rVV10": {"each_atom's_nearest_in_the_slab_ang": ["Ru 2.59, Ru 2.59, Ru 2.59"], "heights_over_the_clean_slab's_highest_atom_but_H_ang": [1.0], "largest_move_of_a_slab_atom_but_H_ang": 0.04, "bader_charge_e": -0.03, "atoms'_Hirshfeld_moments_muB": [0.0], "moment_of_the_cell_muB": 0.0, "work_function_eV": 4.79}}, "free_atom's_unpaired_electrons": {"r²SCAN+rVV10": 0.0, "RPBE": 0.0, "PBEsol": 0.0}, "bulk_metal_cohesive_energy_eV": {"r²SCAN+rVV10": 4.44, "RPBE": 3.09, "PBEsol": 4.44}, "clean_slab_in_r²SCAN+rVV10": {"work_function_eV": 5.3}, "other_runs": "Those of the lone adatom, the clean slab and the other references are in this pair's record of two atoms, and each smaller cluster's in its own.", "notes_on_the_results": {"doubts": ["With 4 Pd a learned potential gave a lower structure that came too near its periodic image, such as an endless chain, so a larger cell may hold a lower and longer shape.", "With 3 and 4 Pd a reacted structure lies lower in r²SCAN+rVV10, so the intact ones that the energies use are only metastable.", "The clean slab is magnetic in r²SCAN+rVV10, which may be an artefact, and the energies there include whatever of that magnetism the metal quenches."]}, "run_times": ["relaxations with a learned potential, and not DFT, 5 runs (72 atoms): 1 to 12 s each on one shared H100.", "search for a cluster's structures on the learned potential PET-MAD-S v1.6.0 (72 atoms): 358 s on 8 vCPUs (AMD EPYC).", "search for a cluster's structures on the learned potential PET-OMat-S v1.0.0 (72 atoms): 178 s on 8 vCPUs (Intel Xeon).", "r²SCAN+rVV10 points of a first look at a cluster, in the DFT code, 13 runs (72 atoms): 89 to 205 s each on 8 vCPUs (AMD EPYC, AMD EPYC 9755, Intel Xeon).", "r²SCAN+rVV10 points of a first look at a cluster (first steps chosen on PET-MAD-S v1.6.0, corrected to them), in the DFT code, 4 runs (72 atoms): 126 to 189 s each on 8 vCPUs (AMD EPYC, AMD EPYC 9755).", "r²SCAN+rVV10 points of a first look at a cluster (first steps chosen on PET-OMat-S v1.0.0, corrected to them), in the DFT code, 5 runs (72 atoms): 110 to 308 s each on 8 vCPUs (AMD EPYC, AMD EPYC 9755).", "r²SCAN+rVV10 points that relax a cluster (first steps chosen on PET-OMat-S v1.0.0, corrected to them), in the DFT code (72 atoms): 434 s on 8 vCPUs (AMD EPYC 9755).", "r²SCAN+rVV10 points that relax a cluster, with the search for lower states (first steps chosen on PET-MAD-S v1.6.0, corrected to them), in the DFT code, 2 runs (72 atoms): 4,281 to 4,679 s each on 16 vCPUs (Intel Xeon, Intel Xeon 6975P-C).", "r²SCAN+rVV10 points that relax a cluster, with the search for lower states (first steps chosen on PET-OMat-S v1.0.0, corrected to them), in the DFT code, 2 runs (72 atoms): 2,313 to 4,867 s each on 16 vCPUs (AMD EPYC, Intel Xeon).", "RPBE points that relax a cluster, with the search for lower states (first steps chosen on PET-MAD-S v1.6.0, corrected to them), in the DFT code (72 atoms): 986 s on 16 vCPUs (Intel Xeon).", "PBEsol points that relax a cluster, with the search for lower states (first steps chosen on PET-MAD-S v1.6.0, corrected to them), in the DFT code (72 atoms): 1,053 s on 16 vCPUs (Intel Xeon).", "r²SCAN+rVV10 single points of a cluster lifted off its slab, with the search for lower states, in the DFT code, 2 runs (4 atoms): 111 to 387 s each on 8 vCPUs (AMD EPYC 9755, Intel Xeon).", "RPBE points that relax a cluster, with the search for lower states (first steps chosen on PET-OMat-S v1.0.0, corrected to them), in the DFT code (72 atoms): 1,087 s on 16 vCPUs (Intel Xeon).", "PBEsol points that relax a cluster, with the search for lower states (first steps chosen on PET-OMat-S v1.0.0, corrected to them), in the DFT code (72 atoms): 3,047 s on 16 vCPUs (Intel Xeon)."]}